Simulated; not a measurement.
{"formula": "RaY2F8", "space_group": "C2/m", "property": "effective masses", "method": {"name": "r²SCAN without spin–orbit coupling or phonons, as the bare bands' conductivity masses, averaged over each edge's carriers at 300 K", "program": "The DFT code and BoltzTraP2 26.3.1"}, "notes": ["A carrier's mass is the harmonic mean over directions.", "The distance to the next band is the least at one k-point, among the states within 0.1 eV of the edge.", "A density-of-states mass gives the effective density of states at 300 K, and can lie under the conductivity mass where a band isn't parabolic.", "Coordinates of k are in the reciprocal axes of the conventional cell.", "The remaining notes are on the crystal's structure and ground state.", "Nearly all the compounds of Ra from which the hull is built are copies of like elements' compounds, so a missing competing phase is likelier than usual.", "The gap of a halide in r²SCAN is typically 25 to 35% too narrow, by our tests."], "caution": "Some of these results are doubtful; see the notes after them.", "structure": {"cell": {"a": 7.016, "b": 10.639, "c": 4.308, "beta": 98.88}, "sites": [["Ra", "2a", 0, 0, 0], ["Y", "4h", 0, 0.3248, 0.5], ["F", "4g", 0, 0.2641, 0], ["F", "4i", 0.3967, 0, 0.2294], ["F", "8j", 0.1869, 0.1422, 0.5582]], "relaxed_in": "r²SCAN", "starting_structure": "a guess, made by putting other elements into another crystal's structure, with its cell estimated from like compounds, by learned potentials and a fit to DFT's volumes"}, "values": {"electron_mass_mₑ": 0.92, "electron_masses_by_direction_mₑ": {"at 12° from the normal to the ab plane": 0.81, "at 12° from a": 0.91, "along b": 1.1}, "electron_density_of_states_mass_mₑ": 0.86, "effective_density_of_conduction_states_at_300_K_per_cm3": 2e+19, "conduction_bottom_at": "Γ", "distance_to_the_next_conduction_band_eV": 0.47, "hole_mass_mₑ": 18, "hole_masses_by_direction_mₑ": {"along b": 13, "at 14° from the normal to the bc plane": 18, "at 14° from c": 29}, "hole_density_of_states_mass_mₑ": 12, "effective_density_of_valence_states_at_300_K_per_cm3": 1.1e+21, "valence_top_at": "zone-boundary point k = (0, 1, 0.5)", "distance_to_the_next_valence_band_eV": 0.19}, "ground_state": {"method": "r²SCAN", "program": "dft", "energy_above_hull_meV_per_atom": 0, "magnetic_order": "none"}, "notes_on_the_results": {"on_the_method": {"known_error": "We have no test on bands as narrow as its holes', whose masses depend strongly on the functional, and whose real carriers often hop as small polarons, while in our tests the electrons' masses of 12 semiconductors were 8% off HSE06's."}}, "run_times": {"this_property": ["r²SCAN single point with band energies (11 atoms, 72 k-points, bands at 109 k-points): 27 s on 4 vCPUs (Intel Xeon).", "r²SCAN single point with band energies, 4 runs (11 atoms, 72 k-points): from 9 s (bands at 115 k-points) to 22 s (bands at 320 k-points) on 16 vCPUs (Intel Xeon), summing to 68 s.", "BoltzTraP2, band interpolation and Boltzmann transport (11 atoms, 7 bands, 482 irreducible k-points): 7 s on 4 vCPUs (AMD EPYC).", "Together these used 20 vCPU-minutes."]}}